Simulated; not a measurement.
{"series": "Interstitial C at the dislocations of Fe", "what_changes": "the dislocation", "about": "These values are gathered from the members' own records, and the series may have further members that aren't given here. A pair of members is compared in the methods that have both. The methods disagree on it if two put it in opposite orders, each by more than any stated margin, and it's otherwise too close to tell if one is within that margin. Signs are counted likewise. A percentage is null where the mean size is within the margin. Agreement between methods doesn't show that they're right.", "quantities": [{"quantity": "the binding energy at the best place found, in eV (positive for attraction)", "methods_and_checks": ["Plane-wave PAW DFT, on periodic arrays of dislocations 1 to 4 nm apart. PBEsol relaxed the structures, or RPBE those of Fe, Co and Ni, and the other methods are single points. This kind of calculation narrowly missed its check against measurements. r²SCAN gave 9 of 13 bindings within a factor of 1.5 (median error 18%), while H in Al, N in Fe, O in Ta and Ag in Al were 36 to 70% too weak. Differences between like cases had 13 of 16 signs right, but a median error of 53%, where 50% was allowed. That covers only the hosts Al, Fe, Ni, Cu, Ag, Ta and W."], "members": [{"member": "1/2⟨111⟩ edge dislocation", "note": "Its record lists doubts.", "RPBE": 0.65, "r²SCAN": 0.6}, {"member": "1/2⟨111⟩ screw dislocation", "note": "Its record lists doubts.", "RPBE": 0.57, "r²SCAN": 0.3}], "agreement": {"margin": 0.03, "r²SCAN against RPBE": {"on_each_member's_sign": {"agree": 2, "disagree": 0}, "on_each_pair's_order": {"agree": 1, "disagree": 0}, "mean_difference": -0.16, "mean_absolute_difference_as_percent_of_the_mean_size": 26.2, "mean_absolute_difference_in_changes_between_members_as_percent_of_their_mean_size": 275.0}}}]}